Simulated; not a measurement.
{"series": "Thermal ALD on C54-TiSi₂(131) with SiH3CH3", "what_changes": "the metal's precursor", "about": "These values are gathered from the members' own records, and the series may have further members that aren't given here. A pair of members is compared in the methods that have both. The methods disagree on it if two put it in opposite orders, each by more than any stated margin, and it's otherwise too close to tell if one is within that margin. Signs are counted likewise. A percentage is null where the mean size is within the margin. Agreement between methods doesn't show that they're right.", "quantities": [{"quantity": "the lowest temperature at which the precursor by itself goes on depositing its metal, or a carbide, nitride, oxide or phosphide of it, in K", "methods_and_checks": ["Our own mean-field simulations of thermal ALD on one face of the film, every 25 °C from 50 to 650 °C, with rate constants from plane-wave DFT: rev-vdW-DF2's structures and vibrations, and each functional's single points. Doses are 10 Pa of the precursor for 2 s and 100 Pa of each co-reactant for 10 s. optB88-vdW is close kin to rev-vdW-DF2, and RPBE has no dispersion, which can give a molecule a false barrier to landing. The model has only the film's own surface and buries free carbon only where a quantity says so, so it can miss the decomposition that ends a real window. It assumes that by-products never return, so that an uphill cycle can run, that a dose of Si or B limits itself, and that just one layer of a compound film can react in a cycle, and mixes freely. It also assumes that H and a co-reactant's own species don't crowd the precursor's, though in DFT's layers they do. Many windows rest on that, so a note gives rev-vdW-DF2's value with shared crowding where it differs. Each cycle has its own list of steps, whose choice can change a carbon-bearing precursor's growth hundreds of times, and decide whether there is any. A full layer can jam, since a step's products need their whole size in it, which can give a false lack of growth. Growth can be very sensitive to those sizes: making one residue 7% smaller cut one cycle's a hundredfold, and giving fragments that differ only in H their own sizes, in place of one, moved some onsets by over 200 K, in several functionals alike. Growth counts as the film's where it's near its composition, the precursor doesn't go on depositing with its residues, and no one foreign solid stays favoured, with over one atom a nm² of its foreign elements on the face, through all the doses (in unlimited growth, the precursor's) of the last cycle, or of most of the last ones where they swing. One usually is after some dose, so a real film may be impure. Growth doesn't count as self-limited where a longer dose of the precursor, or of a co-reactant with Al or Zn, was found to raise the deposit steeply, to several layers. All four functionals put every checked deposition from a halide, a carbonyl or RuO4 too far uphill, by about half of its enthalpy's mean size, so a lack of growth, or etching, may be false even where they agree. This model missed our pass mark against published processes (70% of each outcome right, and temperatures within 50 K, better than guessing their median and 75% in order). So did an earlier version, whose cases guided its changes. It ran at its own doses, on flat faces, and is fitted to no case, but wasn't built blind to any. Growth counted, self-limited or not, at any temperature that the paper tried, unless one foreign solid stayed favoured. The figures are rev-vdW-DF2's. Its new cases are too few for a pass. Of 6 processes that grew the metal, it grew it in 3, but all of those are just old cases with one more dose. In 6 that grew an oxide or a nitride, it grew no metal, but nothing else either. For 7 precursors, its temperatures of decomposition were a mean 219 K from the published ones (42% of the absolute temperature; +162 K with its sign), or 120 K (23%; +40 K) if their carbon can become graphite, against 85 K for guessing their median. Many of the published ones are only upper bounds, and one is disputed. On the old cases, which are no test of the changes, it grew the metal in 19 of the 24 that did (RPBE in 4, and rev-vdW-DF2 in 2 if every adsorbate crowds every other), and wrongly in 3 of the 11 that didn't. It was off by 78 K (16%; +58 K) in 18 lowest reported temperatures of growth, against 47 K for guessing, and by 267 K (50%; +255 K) in 8 of decomposition, or 126 K (24%; +37 K) with graphite, against 86 K. Temperatures outside 50 to 650 °C count as those ends, and without graphite 9 of the 15 precursors didn't decompose below 650 °C. Most of the processes that grew the metal burn the ligands of Ru, Rh or Ir, and none confirms the model's growth from a chloride, or of a silicide or an aluminide. The model also missed our pass mark on published processes for Co, Cu, Ni, Pt, W and four nitrides, with no silicide or aluminide among them. They were listed beforehand, but the model was then changed after runs on closely related cycles, and a few weren't calculated. In rev-vdW-DF2 it grew the metal in 13 of 15 that did (7 if every adsorbate crowds every other, and 4 in RPBE), though two of those were only a Cu precursor's own decomposition. The count stayed at 13 until more of nitrogen's steps were added, which made it 14, but that came after these results had been seen, so the gain is no test. It grew the metal in just 2 of 12 more that had been set aside as poorer tests. It grew a conducting nitride in 2 of 10 that did, and only from 450 °C. Of 28 that gave an oxide, another nitride or nothing, it wrongly grew the conductor in 11 (4 with that crowding), and nothing in 14. With O₂ or O₃ as the only co-reactant, all 12 processes of Co, Cu, Ni and W really gave oxides, but it gave the metal in 7. It was off by a mean 122 K (23% of the absolute temperature; +89 K with its sign) in 11 lowest reported temperatures of growth, most of all on the nitrides, against 79 K for guessing their median. In 11 temperatures of decomposition, many only bounds and none on Cu or Ni, it was off by 264 K (51%; +264 K), or 135 K (26%; +84 K) with graphite, against 66 K. Those figures count as 650 °C the 2 that didn't grow below that, and the 7 that didn't decompose (1 with graphite)."], "members": [{"member": "Ti(C6H6)2", "note": "No temperature can be given in rev-vdW-DF2, r²SCAN+rVV10, optB88-vdW and RPBE. The precursor's carbon has no sink in the model's main runs, so any that stays shuts the face, and limits the growth by assumption. A lack of deposition by the precursor alone, or a window's upper end, is therefore no sign that it's stable. In the other limit, if its carbon can also become graphite with no barrier, which may be too easy, the precursor alone first goes on depositing at 325 °C in rev-vdW-DF2. Only bare C atoms and chains become graphite, so any other fragments can jam the face, and delay that by over 100 K."}, {"member": "Ti(CH3)2Cp2", "note": "No temperature can be given in rev-vdW-DF2, r²SCAN+rVV10, optB88-vdW and RPBE. The precursor's carbon has no sink in the model's main runs, so any that stays shuts the face, and limits the growth by assumption. A lack of deposition by the precursor alone, or a window's upper end, is therefore no sign that it's stable. In the other limit, if its carbon can also become graphite with no barrier, which may be too easy, the precursor alone first goes on depositing at 375 °C in rev-vdW-DF2. Only bare C atoms and chains become graphite, so any other fragments can jam the face, and delay that by over 100 K."}, {"member": "Ti(CH3)Cl3", "note": "No temperature can be given in rev-vdW-DF2 and r²SCAN+rVV10. With shared crowding, 523 K. Any metal from the precursor by itself grows at this compound face's rates, though it would soon cover the face, so such growth may be false. The precursor's carbon has no sink in the model's main runs, so any that stays shuts the face, and limits the growth by assumption. A lack of deposition by the precursor alone, or a window's upper end, is therefore no sign that it's stable. In the other limit, if its carbon can also become graphite with no barrier, which may be too easy, the precursor alone first goes on depositing at 275 °C in rev-vdW-DF2. Only bare C atoms and chains become graphite, so any other fragments can jam the face, and delay that by over 100 K. TiCl3 leaves as fast as its vapour pressure in the model allows at 200 to 225 °C in r²SCAN+rVV10; 225 to 250 °C in optB88-vdW. That rate is an upper bound, and the pressure can be several powers of ten off, so any etching, onset or end of growth there is unsure.", "optB88-vdW": 573.0, "RPBE": 598.0}, {"member": "Ti(CH3CH(CH3)O)4", "note": "No temperature can be given in rev-vdW-DF2 and r²SCAN+rVV10. With shared crowding, 823 K. Any metal from the precursor by itself grows at this compound face's rates, though it would soon cover the face, so such growth may be false. The precursor's carbon has no sink in the model's main runs, so any that stays shuts the face, and limits the growth by assumption. A lack of deposition by the precursor alone, or a window's upper end, is therefore no sign that it's stable. In the other limit, if its carbon can also become graphite with no barrier, which may be too easy, the precursor alone first goes on depositing at 300 °C in rev-vdW-DF2. Only bare C atoms and chains become graphite, so any other fragments can jam the face, and delay that by over 100 K.", "optB88-vdW": 898.0, "RPBE": 573.0}, {"member": "Ti(N(CH3)2)2Cl2", "note": "No temperature can be given in RPBE. With shared crowding, 823 K. Any metal from the precursor by itself grows at this compound face's rates, though it would soon cover the face, so such growth may be false. The precursor's carbon has no sink in the model's main runs, so any that stays shuts the face, and limits the growth by assumption. A lack of deposition by the precursor alone, or a window's upper end, is therefore no sign that it's stable. In the other limit, if its carbon can also become graphite with no barrier, which may be too easy, the precursor alone first goes on depositing at 500 °C in rev-vdW-DF2. Only bare C atoms and chains become graphite, so any other fragments can jam the face, and delay that by over 100 K.", "rev-vdW-DF2": 773.0, "r²SCAN+rVV10": 848.0, "optB88-vdW": 823.0}, {"member": "Ti(N(CH3)2)3Cp", "note": "No temperature can be given in rev-vdW-DF2, r²SCAN+rVV10, optB88-vdW and RPBE. As the precursor lands, a ligand already lets go of much of its hold on the metal, so its binding includes that, and its first barriers aren't those of the whole molecule. Whether a search finds such a form is partly chance, and can make similar precursors' binding differ by over 2 eV. The precursor's carbon has no sink in the model's main runs, so any that stays shuts the face, and limits the growth by assumption. A lack of deposition by the precursor alone, or a window's upper end, is therefore no sign that it's stable. In the other limit, if its carbon can also become graphite with no barrier, which may be too easy, the precursor alone first goes on depositing at 400 °C in rev-vdW-DF2. Only bare C atoms and chains become graphite, so any other fragments can jam the face, and delay that by over 100 K."}, {"member": "Ti(N(CH3)2)4", "note": "No temperature can be given in rev-vdW-DF2, r²SCAN+rVV10, optB88-vdW and RPBE. The precursor's carbon has no sink in the model's main runs, so any that stays shuts the face, and limits the growth by assumption. A lack of deposition by the precursor alone, or a window's upper end, is therefore no sign that it's stable. In the other limit, if its carbon can also become graphite with no barrier, which may be too easy, the precursor alone first goes on depositing at 375 °C in rev-vdW-DF2. Only bare C atoms and chains become graphite, so any other fragments can jam the face, and delay that by over 100 K."}, {"member": "TiBr4", "note": "None up to 923 K in rev-vdW-DF2, r²SCAN+rVV10, optB88-vdW and RPBE."}, {"member": "TiCl4", "note": "None up to 923 K in rev-vdW-DF2, r²SCAN+rVV10, optB88-vdW and RPBE. "}, {"member": "TiCpCl3", "note": "No temperature can be given in rev-vdW-DF2, r²SCAN+rVV10, optB88-vdW and RPBE. The precursor's carbon has no sink in the model's main runs, so any that stays shuts the face, and limits the growth by assumption. A lack of deposition by the precursor alone, or a window's upper end, is therefore no sign that it's stable. In the other limit, if its carbon can also become graphite with no barrier, which may be too easy, the precursor alone first goes on depositing at 425 °C in rev-vdW-DF2. Only bare C atoms and chains become graphite, so any other fragments can jam the face, and delay that by over 100 K."}, {"member": "TiF4", "note": "None up to 923 K in rev-vdW-DF2, r²SCAN+rVV10, optB88-vdW and RPBE. TiF3 leaves as fast as its vapour pressure in the model allows at 375 to 400 °C in r²SCAN+rVV10; 325 °C in optB88-vdW. That rate is an upper bound, and the pressure can be several powers of ten off, so any etching, onset or end of growth there is unsure."}, {"member": "TiI4", "note": "None up to 923 K in rev-vdW-DF2, r²SCAN+rVV10, optB88-vdW and RPBE."}], "agreement": {"margin": 25.0, "all methods but RPBE": {"on_each_member's_sign": {"agree": 1, "disagree": 0}, "on_each_pair's_order": {"agree": 0, "disagree": 0}}, "all methods": {"on_each_member's_sign": {"agree": 3, "disagree": 0}, "on_each_pair's_order": {"agree": 0, "disagree": 0, "too_close_to_tell": 1}}, "RPBE against optB88-vdW": {"on_each_member's_sign": {"agree": 2, "disagree": 0}, "on_each_pair's_order": {"agree": 0, "disagree": 0, "too_close_to_tell": 1}, "mean_difference": -150.0, "mean_absolute_difference_as_percent_of_the_mean_size": 23.8, "mean_absolute_difference_in_changes_between_members_as_percent_of_their_mean_size": 107.7}}}, {"quantity": "the lowest temperature at which one dose of the precursor by itself leaves a C atom a nm² in broken ligands, in K", "methods_and_checks": ["Our own mean-field simulations of thermal ALD on one face of the film, every 25 °C from 50 to 650 °C, with rate constants from plane-wave DFT: rev-vdW-DF2's structures and vibrations, and each functional's single points. Doses are 10 Pa of the precursor for 2 s and 100 Pa of each co-reactant for 10 s. optB88-vdW is close kin to rev-vdW-DF2, and RPBE has no dispersion, which can give a molecule a false barrier to landing. The model has only the film's own surface and buries free carbon only where a quantity says so, so it can miss the decomposition that ends a real window. It assumes that by-products never return, so that an uphill cycle can run, that a dose of Si or B limits itself, and that just one layer of a compound film can react in a cycle, and mixes freely. It also assumes that H and a co-reactant's own species don't crowd the precursor's, though in DFT's layers they do. Many windows rest on that, so a note gives rev-vdW-DF2's value with shared crowding where it differs. Each cycle has its own list of steps, whose choice can change a carbon-bearing precursor's growth hundreds of times, and decide whether there is any. A full layer can jam, since a step's products need their whole size in it, which can give a false lack of growth. Growth can be very sensitive to those sizes: making one residue 7% smaller cut one cycle's a hundredfold, and giving fragments that differ only in H their own sizes, in place of one, moved some onsets by over 200 K, in several functionals alike. Growth counts as the film's where it's near its composition, the precursor doesn't go on depositing with its residues, and no one foreign solid stays favoured, with over one atom a nm² of its foreign elements on the face, through all the doses (in unlimited growth, the precursor's) of the last cycle, or of most of the last ones where they swing. One usually is after some dose, so a real film may be impure. Growth doesn't count as self-limited where a longer dose of the precursor, or of a co-reactant with Al or Zn, was found to raise the deposit steeply, to several layers. All four functionals put every checked deposition from a halide, a carbonyl or RuO4 too far uphill, by about half of its enthalpy's mean size, so a lack of growth, or etching, may be false even where they agree. This model missed our pass mark against published processes (70% of each outcome right, and temperatures within 50 K, better than guessing their median and 75% in order). So did an earlier version, whose cases guided its changes. It ran at its own doses, on flat faces, and is fitted to no case, but wasn't built blind to any. Growth counted, self-limited or not, at any temperature that the paper tried, unless one foreign solid stayed favoured. The figures are rev-vdW-DF2's. Its new cases are too few for a pass. Of 6 processes that grew the metal, it grew it in 3, but all of those are just old cases with one more dose. In 6 that grew an oxide or a nitride, it grew no metal, but nothing else either. For 7 precursors, its temperatures of decomposition were a mean 219 K from the published ones (42% of the absolute temperature; +162 K with its sign), or 120 K (23%; +40 K) if their carbon can become graphite, against 85 K for guessing their median. Many of the published ones are only upper bounds, and one is disputed. On the old cases, which are no test of the changes, it grew the metal in 19 of the 24 that did (RPBE in 4, and rev-vdW-DF2 in 2 if every adsorbate crowds every other), and wrongly in 3 of the 11 that didn't. It was off by 78 K (16%; +58 K) in 18 lowest reported temperatures of growth, against 47 K for guessing, and by 267 K (50%; +255 K) in 8 of decomposition, or 126 K (24%; +37 K) with graphite, against 86 K. Temperatures outside 50 to 650 °C count as those ends, and without graphite 9 of the 15 precursors didn't decompose below 650 °C. Most of the processes that grew the metal burn the ligands of Ru, Rh or Ir, and none confirms the model's growth from a chloride, or of a silicide or an aluminide. The model also missed our pass mark on published processes for Co, Cu, Ni, Pt, W and four nitrides, with no silicide or aluminide among them. They were listed beforehand, but the model was then changed after runs on closely related cycles, and a few weren't calculated. In rev-vdW-DF2 it grew the metal in 13 of 15 that did (7 if every adsorbate crowds every other, and 4 in RPBE), though two of those were only a Cu precursor's own decomposition. The count stayed at 13 until more of nitrogen's steps were added, which made it 14, but that came after these results had been seen, so the gain is no test. It grew the metal in just 2 of 12 more that had been set aside as poorer tests. It grew a conducting nitride in 2 of 10 that did, and only from 450 °C. Of 28 that gave an oxide, another nitride or nothing, it wrongly grew the conductor in 11 (4 with that crowding), and nothing in 14. With O₂ or O₃ as the only co-reactant, all 12 processes of Co, Cu, Ni and W really gave oxides, but it gave the metal in 7. It was off by a mean 122 K (23% of the absolute temperature; +89 K with its sign) in 11 lowest reported temperatures of growth, most of all on the nitrides, against 79 K for guessing their median. In 11 temperatures of decomposition, many only bounds and none on Cu or Ni, it was off by 264 K (51%; +264 K), or 135 K (26%; +84 K) with graphite, against 66 K. Those figures count as 650 °C the 2 that didn't grow below that, and the 7 that didn't decompose (1 with graphite)."], "members": [{"member": "Ti(C6H6)2", "note": "None up to 923 K in RPBE. Perhaps lower in rev-vdW-DF2, r²SCAN+rVV10 and optB88-vdW. The precursor's carbon has no sink in the model's main runs, so any that stays shuts the face, and limits the growth by assumption. A lack of deposition by the precursor alone, or a window's upper end, is therefore no sign that it's stable. In the other limit, if its carbon can also become graphite with no barrier, which may be too easy, the precursor alone first goes on depositing at 325 °C in rev-vdW-DF2. Only bare C atoms and chains become graphite, so any other fragments can jam the face, and delay that by over 100 K.", "rev-vdW-DF2": 323.0, "r²SCAN+rVV10": 323.0, "optB88-vdW": 323.0}, {"member": "Ti(CH3)2Cp2", "note": "Perhaps lower in rev-vdW-DF2, r²SCAN+rVV10, optB88-vdW and RPBE. The precursor's carbon has no sink in the model's main runs, so any that stays shuts the face, and limits the growth by assumption. A lack of deposition by the precursor alone, or a window's upper end, is therefore no sign that it's stable. In the other limit, if its carbon can also become graphite with no barrier, which may be too easy, the precursor alone first goes on depositing at 375 °C in rev-vdW-DF2. Only bare C atoms and chains become graphite, so any other fragments can jam the face, and delay that by over 100 K.", "rev-vdW-DF2": 323.0, "r²SCAN+rVV10": 323.0, "optB88-vdW": 323.0, "RPBE": 323.0}, {"member": "Ti(CH3)Cl3", "note": "Perhaps lower in rev-vdW-DF2, r²SCAN+rVV10, optB88-vdW and RPBE. Any metal from the precursor by itself grows at this compound face's rates, though it would soon cover the face, so such growth may be false. The precursor's carbon has no sink in the model's main runs, so any that stays shuts the face, and limits the growth by assumption. A lack of deposition by the precursor alone, or a window's upper end, is therefore no sign that it's stable. In the other limit, if its carbon can also become graphite with no barrier, which may be too easy, the precursor alone first goes on depositing at 275 °C in rev-vdW-DF2. Only bare C atoms and chains become graphite, so any other fragments can jam the face, and delay that by over 100 K. TiCl3 leaves as fast as its vapour pressure in the model allows at 200 to 225 °C in r²SCAN+rVV10; 225 to 250 °C in optB88-vdW. That rate is an upper bound, and the pressure can be several powers of ten off, so any etching, onset or end of growth there is unsure.", "rev-vdW-DF2": 323.0, "r²SCAN+rVV10": 323.0, "optB88-vdW": 323.0, "RPBE": 323.0}, {"member": "Ti(CH3CH(CH3)O)4", "note": "Perhaps lower in rev-vdW-DF2, r²SCAN+rVV10 and optB88-vdW. With shared crowding, 498 K. Any metal from the precursor by itself grows at this compound face's rates, though it would soon cover the face, so such growth may be false. The precursor's carbon has no sink in the model's main runs, so any that stays shuts the face, and limits the growth by assumption. A lack of deposition by the precursor alone, or a window's upper end, is therefore no sign that it's stable. In the other limit, if its carbon can also become graphite with no barrier, which may be too easy, the precursor alone first goes on depositing at 300 °C in rev-vdW-DF2. Only bare C atoms and chains become graphite, so any other fragments can jam the face, and delay that by over 100 K.", "rev-vdW-DF2": 323.0, "r²SCAN+rVV10": 323.0, "optB88-vdW": 323.0, "RPBE": 648.0}, {"member": "Ti(N(CH3)2)2Cl2", "note": "Perhaps lower in rev-vdW-DF2, r²SCAN+rVV10, optB88-vdW and RPBE. Any metal from the precursor by itself grows at this compound face's rates, though it would soon cover the face, so such growth may be false. The precursor's carbon has no sink in the model's main runs, so any that stays shuts the face, and limits the growth by assumption. A lack of deposition by the precursor alone, or a window's upper end, is therefore no sign that it's stable. In the other limit, if its carbon can also become graphite with no barrier, which may be too easy, the precursor alone first goes on depositing at 500 °C in rev-vdW-DF2. Only bare C atoms and chains become graphite, so any other fragments can jam the face, and delay that by over 100 K.", "rev-vdW-DF2": 323.0, "r²SCAN+rVV10": 323.0, "optB88-vdW": 323.0, "RPBE": 323.0}, {"member": "Ti(N(CH3)2)3Cp", "note": "None up to 923 K in RPBE. Perhaps lower in rev-vdW-DF2, r²SCAN+rVV10 and optB88-vdW. As the precursor lands, a ligand already lets go of much of its hold on the metal, so its binding includes that, and its first barriers aren't those of the whole molecule. Whether a search finds such a form is partly chance, and can make similar precursors' binding differ by over 2 eV. The precursor's carbon has no sink in the model's main runs, so any that stays shuts the face, and limits the growth by assumption. A lack of deposition by the precursor alone, or a window's upper end, is therefore no sign that it's stable. In the other limit, if its carbon can also become graphite with no barrier, which may be too easy, the precursor alone first goes on depositing at 400 °C in rev-vdW-DF2. Only bare C atoms and chains become graphite, so any other fragments can jam the face, and delay that by over 100 K.", "rev-vdW-DF2": 323.0, "r²SCAN+rVV10": 323.0, "optB88-vdW": 323.0}, {"member": "Ti(N(CH3)2)4", "note": "None up to 923 K in RPBE. Perhaps lower in rev-vdW-DF2, r²SCAN+rVV10 and optB88-vdW. The precursor's carbon has no sink in the model's main runs, so any that stays shuts the face, and limits the growth by assumption. A lack of deposition by the precursor alone, or a window's upper end, is therefore no sign that it's stable. In the other limit, if its carbon can also become graphite with no barrier, which may be too easy, the precursor alone first goes on depositing at 375 °C in rev-vdW-DF2. Only bare C atoms and chains become graphite, so any other fragments can jam the face, and delay that by over 100 K.", "rev-vdW-DF2": 323.0, "r²SCAN+rVV10": 323.0, "optB88-vdW": 323.0}, {"member": "TiCpCl3", "note": "With shared crowding, 573 K. The precursor's carbon has no sink in the model's main runs, so any that stays shuts the face, and limits the growth by assumption. A lack of deposition by the precursor alone, or a window's upper end, is therefore no sign that it's stable. In the other limit, if its carbon can also become graphite with no barrier, which may be too easy, the precursor alone first goes on depositing at 425 °C in rev-vdW-DF2. Only bare C atoms and chains become graphite, so any other fragments can jam the face, and delay that by over 100 K.", "rev-vdW-DF2": 423.0, "r²SCAN+rVV10": 473.0, "optB88-vdW": 423.0, "RPBE": 573.0}], "agreement": {"margin": 25.0, "all methods but RPBE": {"on_each_member's_sign": {"agree": 8, "disagree": 0}, "on_each_pair's_order": {"agree": 7, "disagree": 0, "too_close_to_tell": 21}}, "all methods": {"on_each_member's_sign": {"agree": 8, "disagree": 0}, "on_each_pair's_order": {"agree": 6, "disagree": 1, "too_close_to_tell": 21}}, "r²SCAN+rVV10 against rev-vdW-DF2": {"on_each_member's_sign": {"agree": 8, "disagree": 0}, "on_each_pair's_order": {"agree": 7, "disagree": 0, "too_close_to_tell": 21}, "mean_difference": 6.25, "mean_absolute_difference_as_percent_of_the_mean_size": 1.9, "mean_absolute_difference_in_changes_between_members_as_percent_of_their_mean_size": null}, "optB88-vdW against rev-vdW-DF2": {"on_each_member's_sign": {"agree": 8, "disagree": 0}, "on_each_pair's_order": {"agree": 7, "disagree": 0, "too_close_to_tell": 21}, "mean_difference": 0.0, "mean_absolute_difference_as_percent_of_the_mean_size": 0.0, "mean_absolute_difference_in_changes_between_members_as_percent_of_their_mean_size": null}, "RPBE against rev-vdW-DF2": {"on_each_member's_sign": {"agree": 5, "disagree": 0}, "on_each_pair's_order": {"agree": 3, "disagree": 1, "too_close_to_tell": 6}, "mean_difference": 95.0, "mean_absolute_difference_as_percent_of_the_mean_size": 27.7, "mean_absolute_difference_in_changes_between_members_as_percent_of_their_mean_size": 400.0}}}, {"quantity": "the lowest temperature at which the precursor by itself goes on depositing if its carbon can also become graphite with no barrier, in K", "methods_and_checks": ["Our own mean-field simulations of thermal ALD on one face of the film, every 25 °C from 50 to 650 °C, with rate constants from plane-wave DFT: rev-vdW-DF2's structures and vibrations, and each functional's single points. Doses are 10 Pa of the precursor for 2 s and 100 Pa of each co-reactant for 10 s. optB88-vdW is close kin to rev-vdW-DF2, and RPBE has no dispersion, which can give a molecule a false barrier to landing. The model has only the film's own surface and buries free carbon only where a quantity says so, so it can miss the decomposition that ends a real window. It assumes that by-products never return, so that an uphill cycle can run, that a dose of Si or B limits itself, and that just one layer of a compound film can react in a cycle, and mixes freely. It also assumes that H and a co-reactant's own species don't crowd the precursor's, though in DFT's layers they do. Many windows rest on that, so a note gives rev-vdW-DF2's value with shared crowding where it differs. Each cycle has its own list of steps, whose choice can change a carbon-bearing precursor's growth hundreds of times, and decide whether there is any. A full layer can jam, since a step's products need their whole size in it, which can give a false lack of growth. Growth can be very sensitive to those sizes: making one residue 7% smaller cut one cycle's a hundredfold, and giving fragments that differ only in H their own sizes, in place of one, moved some onsets by over 200 K, in several functionals alike. Growth counts as the film's where it's near its composition, the precursor doesn't go on depositing with its residues, and no one foreign solid stays favoured, with over one atom a nm² of its foreign elements on the face, through all the doses (in unlimited growth, the precursor's) of the last cycle, or of most of the last ones where they swing. One usually is after some dose, so a real film may be impure. Growth doesn't count as self-limited where a longer dose of the precursor, or of a co-reactant with Al or Zn, was found to raise the deposit steeply, to several layers. All four functionals put every checked deposition from a halide, a carbonyl or RuO4 too far uphill, by about half of its enthalpy's mean size, so a lack of growth, or etching, may be false even where they agree. This model missed our pass mark against published processes (70% of each outcome right, and temperatures within 50 K, better than guessing their median and 75% in order). So did an earlier version, whose cases guided its changes. It ran at its own doses, on flat faces, and is fitted to no case, but wasn't built blind to any. Growth counted, self-limited or not, at any temperature that the paper tried, unless one foreign solid stayed favoured. The figures are rev-vdW-DF2's. Its new cases are too few for a pass. Of 6 processes that grew the metal, it grew it in 3, but all of those are just old cases with one more dose. In 6 that grew an oxide or a nitride, it grew no metal, but nothing else either. For 7 precursors, its temperatures of decomposition were a mean 219 K from the published ones (42% of the absolute temperature; +162 K with its sign), or 120 K (23%; +40 K) if their carbon can become graphite, against 85 K for guessing their median. Many of the published ones are only upper bounds, and one is disputed. On the old cases, which are no test of the changes, it grew the metal in 19 of the 24 that did (RPBE in 4, and rev-vdW-DF2 in 2 if every adsorbate crowds every other), and wrongly in 3 of the 11 that didn't. It was off by 78 K (16%; +58 K) in 18 lowest reported temperatures of growth, against 47 K for guessing, and by 267 K (50%; +255 K) in 8 of decomposition, or 126 K (24%; +37 K) with graphite, against 86 K. Temperatures outside 50 to 650 °C count as those ends, and without graphite 9 of the 15 precursors didn't decompose below 650 °C. Most of the processes that grew the metal burn the ligands of Ru, Rh or Ir, and none confirms the model's growth from a chloride, or of a silicide or an aluminide. The model also missed our pass mark on published processes for Co, Cu, Ni, Pt, W and four nitrides, with no silicide or aluminide among them. They were listed beforehand, but the model was then changed after runs on closely related cycles, and a few weren't calculated. In rev-vdW-DF2 it grew the metal in 13 of 15 that did (7 if every adsorbate crowds every other, and 4 in RPBE), though two of those were only a Cu precursor's own decomposition. The count stayed at 13 until more of nitrogen's steps were added, which made it 14, but that came after these results had been seen, so the gain is no test. It grew the metal in just 2 of 12 more that had been set aside as poorer tests. It grew a conducting nitride in 2 of 10 that did, and only from 450 °C. Of 28 that gave an oxide, another nitride or nothing, it wrongly grew the conductor in 11 (4 with that crowding), and nothing in 14. With O₂ or O₃ as the only co-reactant, all 12 processes of Co, Cu, Ni and W really gave oxides, but it gave the metal in 7. It was off by a mean 122 K (23% of the absolute temperature; +89 K with its sign) in 11 lowest reported temperatures of growth, most of all on the nitrides, against 79 K for guessing their median. In 11 temperatures of decomposition, many only bounds and none on Cu or Ni, it was off by 264 K (51%; +264 K), or 135 K (26%; +84 K) with graphite, against 66 K. Those figures count as 650 °C the 2 that didn't grow below that, and the 7 that didn't decompose (1 with graphite)."], "members": [{"member": "Ti(C6H6)2", "note": "No temperature can be given in RPBE. With shared crowding, 623 K. The precursor's carbon has no sink in the model's main runs, so any that stays shuts the face, and limits the growth by assumption. A lack of deposition by the precursor alone, or a window's upper end, is therefore no sign that it's stable. In the other limit, if its carbon can also become graphite with no barrier, which may be too easy, the precursor alone first goes on depositing at 325 °C in rev-vdW-DF2. Only bare C atoms and chains become graphite, so any other fragments can jam the face, and delay that by over 100 K.", "rev-vdW-DF2": 598.0, "r²SCAN+rVV10": 623.0, "optB88-vdW": 598.0}, {"member": "Ti(CH3)2Cp2", "note": "The precursor's carbon has no sink in the model's main runs, so any that stays shuts the face, and limits the growth by assumption. A lack of deposition by the precursor alone, or a window's upper end, is therefore no sign that it's stable. In the other limit, if its carbon can also become graphite with no barrier, which may be too easy, the precursor alone first goes on depositing at 375 °C in rev-vdW-DF2. Only bare C atoms and chains become graphite, so any other fragments can jam the face, and delay that by over 100 K.", "rev-vdW-DF2": 648.0, "r²SCAN+rVV10": 673.0, "optB88-vdW": 623.0, "RPBE": 773.0}, {"member": "Ti(CH3)Cl3", "note": "With shared crowding, 498 K. Any metal from the precursor by itself grows at this compound face's rates, though it would soon cover the face, so such growth may be false. The precursor's carbon has no sink in the model's main runs, so any that stays shuts the face, and limits the growth by assumption. A lack of deposition by the precursor alone, or a window's upper end, is therefore no sign that it's stable. In the other limit, if its carbon can also become graphite with no barrier, which may be too easy, the precursor alone first goes on depositing at 275 °C in rev-vdW-DF2. Only bare C atoms and chains become graphite, so any other fragments can jam the face, and delay that by over 100 K. TiCl3 leaves as fast as its vapour pressure in the model allows at 200 to 225 °C in r²SCAN+rVV10; 225 to 250 °C in optB88-vdW. That rate is an upper bound, and the pressure can be several powers of ten off, so any etching, onset or end of growth there is unsure.", "rev-vdW-DF2": 548.0, "r²SCAN+rVV10": 548.0, "optB88-vdW": 548.0, "RPBE": 598.0}, {"member": "Ti(CH3CH(CH3)O)4", "note": "Any metal from the precursor by itself grows at this compound face's rates, though it would soon cover the face, so such growth may be false. The precursor's carbon has no sink in the model's main runs, so any that stays shuts the face, and limits the growth by assumption. A lack of deposition by the precursor alone, or a window's upper end, is therefore no sign that it's stable. In the other limit, if its carbon can also become graphite with no barrier, which may be too easy, the precursor alone first goes on depositing at 300 °C in rev-vdW-DF2. Only bare C atoms and chains become graphite, so any other fragments can jam the face, and delay that by over 100 K.", "rev-vdW-DF2": 573.0, "r²SCAN+rVV10": 723.0, "optB88-vdW": 548.0, "RPBE": 523.0}, {"member": "Ti(N(CH3)2)2Cl2", "note": "No temperature can be given in RPBE. With shared crowding, 823 K. Any metal from the precursor by itself grows at this compound face's rates, though it would soon cover the face, so such growth may be false. The precursor's carbon has no sink in the model's main runs, so any that stays shuts the face, and limits the growth by assumption. A lack of deposition by the precursor alone, or a window's upper end, is therefore no sign that it's stable. In the other limit, if its carbon can also become graphite with no barrier, which may be too easy, the precursor alone first goes on depositing at 500 °C in rev-vdW-DF2. Only bare C atoms and chains become graphite, so any other fragments can jam the face, and delay that by over 100 K.", "rev-vdW-DF2": 773.0, "r²SCAN+rVV10": 773.0, "optB88-vdW": 823.0}, {"member": "Ti(N(CH3)2)3Cp", "note": "No temperature can be given in RPBE. As the precursor lands, a ligand already lets go of much of its hold on the metal, so its binding includes that, and its first barriers aren't those of the whole molecule. Whether a search finds such a form is partly chance, and can make similar precursors' binding differ by over 2 eV. The precursor's carbon has no sink in the model's main runs, so any that stays shuts the face, and limits the growth by assumption. A lack of deposition by the precursor alone, or a window's upper end, is therefore no sign that it's stable. In the other limit, if its carbon can also become graphite with no barrier, which may be too easy, the precursor alone first goes on depositing at 400 °C in rev-vdW-DF2. Only bare C atoms and chains become graphite, so any other fragments can jam the face, and delay that by over 100 K.", "rev-vdW-DF2": 673.0, "r²SCAN+rVV10": 898.0, "optB88-vdW": 648.0}, {"member": "Ti(N(CH3)2)4", "note": "No temperature can be given in RPBE. With shared crowding, 623 K. The precursor's carbon has no sink in the model's main runs, so any that stays shuts the face, and limits the growth by assumption. A lack of deposition by the precursor alone, or a window's upper end, is therefore no sign that it's stable. In the other limit, if its carbon can also become graphite with no barrier, which may be too easy, the precursor alone first goes on depositing at 375 °C in rev-vdW-DF2. Only bare C atoms and chains become graphite, so any other fragments can jam the face, and delay that by over 100 K.", "rev-vdW-DF2": 648.0, "r²SCAN+rVV10": 923.0, "optB88-vdW": 673.0}, {"member": "TiCpCl3", "note": "The precursor's carbon has no sink in the model's main runs, so any that stays shuts the face, and limits the growth by assumption. A lack of deposition by the precursor alone, or a window's upper end, is therefore no sign that it's stable. In the other limit, if its carbon can also become graphite with no barrier, which may be too easy, the precursor alone first goes on depositing at 425 °C in rev-vdW-DF2. Only bare C atoms and chains become graphite, so any other fragments can jam the face, and delay that by over 100 K.", "rev-vdW-DF2": 698.0, "r²SCAN+rVV10": 748.0, "optB88-vdW": 698.0, "RPBE": 748.0}], "agreement": {"margin": 25.0, "all methods but RPBE": {"on_each_member's_sign": {"agree": 8, "disagree": 0}, "on_each_pair's_order": {"agree": 15, "disagree": 6, "too_close_to_tell": 7}}, "all methods": {"on_each_member's_sign": {"agree": 8, "disagree": 0}, "on_each_pair's_order": {"agree": 14, "disagree": 7, "too_close_to_tell": 7}}, "r²SCAN+rVV10 against rev-vdW-DF2": {"on_each_member's_sign": {"agree": 8, "disagree": 0}, "on_each_pair's_order": {"agree": 16, "disagree": 4, "too_close_to_tell": 8}, "mean_difference": 93.8, "mean_absolute_difference_as_percent_of_the_mean_size": 14.5, "mean_absolute_difference_in_changes_between_members_as_percent_of_their_mean_size": 142.3}, "optB88-vdW against rev-vdW-DF2": {"on_each_member's_sign": {"agree": 8, "disagree": 0}, "on_each_pair's_order": {"agree": 20, "disagree": 0, "too_close_to_tell": 8}, "mean_difference": 0.0, "mean_absolute_difference_as_percent_of_the_mean_size": 2.9, "mean_absolute_difference_in_changes_between_members_as_percent_of_their_mean_size": 35.1}, "RPBE against rev-vdW-DF2": {"on_each_member's_sign": {"agree": 4, "disagree": 0}, "on_each_pair's_order": {"agree": 4, "disagree": 0, "too_close_to_tell": 2}, "mean_difference": 43.8, "mean_absolute_difference_as_percent_of_the_mean_size": 11.1, "mean_absolute_difference_in_changes_between_members_as_percent_of_their_mean_size": 100.0}}}, {"quantity": "the width of the film's window of self-limited growth up to 400 °C, in K (25 for each temperature in it)", "methods_and_checks": ["Our own mean-field simulations of thermal ALD on one face of the film, every 25 °C from 50 to 650 °C, with rate constants from plane-wave DFT: rev-vdW-DF2's structures and vibrations, and each functional's single points. Doses are 10 Pa of the precursor for 2 s and 100 Pa of each co-reactant for 10 s. optB88-vdW is close kin to rev-vdW-DF2, and RPBE has no dispersion, which can give a molecule a false barrier to landing. The model has only the film's own surface and buries free carbon only where a quantity says so, so it can miss the decomposition that ends a real window. It assumes that by-products never return, so that an uphill cycle can run, that a dose of Si or B limits itself, and that just one layer of a compound film can react in a cycle, and mixes freely. It also assumes that H and a co-reactant's own species don't crowd the precursor's, though in DFT's layers they do. Many windows rest on that, so a note gives rev-vdW-DF2's value with shared crowding where it differs. Each cycle has its own list of steps, whose choice can change a carbon-bearing precursor's growth hundreds of times, and decide whether there is any. A full layer can jam, since a step's products need their whole size in it, which can give a false lack of growth. Growth can be very sensitive to those sizes: making one residue 7% smaller cut one cycle's a hundredfold, and giving fragments that differ only in H their own sizes, in place of one, moved some onsets by over 200 K, in several functionals alike. Growth counts as the film's where it's near its composition, the precursor doesn't go on depositing with its residues, and no one foreign solid stays favoured, with over one atom a nm² of its foreign elements on the face, through all the doses (in unlimited growth, the precursor's) of the last cycle, or of most of the last ones where they swing. One usually is after some dose, so a real film may be impure. Growth doesn't count as self-limited where a longer dose of the precursor, or of a co-reactant with Al or Zn, was found to raise the deposit steeply, to several layers. All four functionals put every checked deposition from a halide, a carbonyl or RuO4 too far uphill, by about half of its enthalpy's mean size, so a lack of growth, or etching, may be false even where they agree. This model missed our pass mark against published processes (70% of each outcome right, and temperatures within 50 K, better than guessing their median and 75% in order). So did an earlier version, whose cases guided its changes. It ran at its own doses, on flat faces, and is fitted to no case, but wasn't built blind to any. Growth counted, self-limited or not, at any temperature that the paper tried, unless one foreign solid stayed favoured. The figures are rev-vdW-DF2's. Its new cases are too few for a pass. Of 6 processes that grew the metal, it grew it in 3, but all of those are just old cases with one more dose. In 6 that grew an oxide or a nitride, it grew no metal, but nothing else either. For 7 precursors, its temperatures of decomposition were a mean 219 K from the published ones (42% of the absolute temperature; +162 K with its sign), or 120 K (23%; +40 K) if their carbon can become graphite, against 85 K for guessing their median. Many of the published ones are only upper bounds, and one is disputed. On the old cases, which are no test of the changes, it grew the metal in 19 of the 24 that did (RPBE in 4, and rev-vdW-DF2 in 2 if every adsorbate crowds every other), and wrongly in 3 of the 11 that didn't. It was off by 78 K (16%; +58 K) in 18 lowest reported temperatures of growth, against 47 K for guessing, and by 267 K (50%; +255 K) in 8 of decomposition, or 126 K (24%; +37 K) with graphite, against 86 K. Temperatures outside 50 to 650 °C count as those ends, and without graphite 9 of the 15 precursors didn't decompose below 650 °C. Most of the processes that grew the metal burn the ligands of Ru, Rh or Ir, and none confirms the model's growth from a chloride, or of a silicide or an aluminide. The model also missed our pass mark on published processes for Co, Cu, Ni, Pt, W and four nitrides, with no silicide or aluminide among them. They were listed beforehand, but the model was then changed after runs on closely related cycles, and a few weren't calculated. In rev-vdW-DF2 it grew the metal in 13 of 15 that did (7 if every adsorbate crowds every other, and 4 in RPBE), though two of those were only a Cu precursor's own decomposition. The count stayed at 13 until more of nitrogen's steps were added, which made it 14, but that came after these results had been seen, so the gain is no test. It grew the metal in just 2 of 12 more that had been set aside as poorer tests. It grew a conducting nitride in 2 of 10 that did, and only from 450 °C. Of 28 that gave an oxide, another nitride or nothing, it wrongly grew the conductor in 11 (4 with that crowding), and nothing in 14. With O₂ or O₃ as the only co-reactant, all 12 processes of Co, Cu, Ni and W really gave oxides, but it gave the metal in 7. It was off by a mean 122 K (23% of the absolute temperature; +89 K with its sign) in 11 lowest reported temperatures of growth, most of all on the nitrides, against 79 K for guessing their median. In 11 temperatures of decomposition, many only bounds and none on Cu or Ni, it was off by 264 K (51%; +264 K), or 135 K (26%; +84 K) with graphite, against 66 K. Those figures count as 650 °C the 2 that didn't grow below that, and the 7 that didn't decompose (1 with graphite)."], "members": [{"member": "Ti(C6H6)2", "note": "The precursor's carbon has no sink in the model's main runs, so any that stays shuts the face, and limits the growth by assumption. A lack of deposition by the precursor alone, or a window's upper end, is therefore no sign that it's stable. In the other limit, if its carbon can also become graphite with no barrier, which may be too easy, the precursor alone first goes on depositing at 325 °C in rev-vdW-DF2. Only bare C atoms and chains become graphite, so any other fragments can jam the face, and delay that by over 100 K. Near or below the simulated amounts of Si*, DFT's layers rebuild the face or react, so their saturation is unsure, and a real face may go on reacting.", "rev-vdW-DF2": 0.0, "r²SCAN+rVV10": 0.0, "optB88-vdW": 0.0, "RPBE": 0.0}, {"member": "Ti(CH3)2Cp2", "note": "The precursor's carbon has no sink in the model's main runs, so any that stays shuts the face, and limits the growth by assumption. A lack of deposition by the precursor alone, or a window's upper end, is therefore no sign that it's stable. In the other limit, if its carbon can also become graphite with no barrier, which may be too easy, the precursor alone first goes on depositing at 375 °C in rev-vdW-DF2. Only bare C atoms and chains become graphite, so any other fragments can jam the face, and delay that by over 100 K. Near or below the simulated amounts of Si*, DFT's layers rebuild the face or react, so their saturation is unsure, and a real face may go on reacting.", "rev-vdW-DF2": 0.0, "r²SCAN+rVV10": 0.0, "optB88-vdW": 0.0, "RPBE": 0.0}, {"member": "Ti(CH3)Cl3", "note": "Any metal from the precursor by itself grows at this compound face's rates, though it would soon cover the face, so such growth may be false. The precursor's carbon has no sink in the model's main runs, so any that stays shuts the face, and limits the growth by assumption. A lack of deposition by the precursor alone, or a window's upper end, is therefore no sign that it's stable. In the other limit, if its carbon can also become graphite with no barrier, which may be too easy, the precursor alone first goes on depositing at 275 °C in rev-vdW-DF2. Only bare C atoms and chains become graphite, so any other fragments can jam the face, and delay that by over 100 K. TiCl3 leaves as fast as its vapour pressure in the model allows at 200 to 225 °C in r²SCAN+rVV10; 225 to 250 °C in optB88-vdW. That rate is an upper bound, and the pressure can be several powers of ten off, so any etching, onset or end of growth there is unsure. Near or below the simulated amounts of Si*, DFT's layers rebuild the face or react, so their saturation is unsure, and a real face may go on reacting.", "rev-vdW-DF2": 0.0, "r²SCAN+rVV10": 0.0, "optB88-vdW": 0.0, "RPBE": 0.0}, {"member": "Ti(CH3CH(CH3)O)4", "note": "Any metal from the precursor by itself grows at this compound face's rates, though it would soon cover the face, so such growth may be false. The precursor's carbon has no sink in the model's main runs, so any that stays shuts the face, and limits the growth by assumption. A lack of deposition by the precursor alone, or a window's upper end, is therefore no sign that it's stable. In the other limit, if its carbon can also become graphite with no barrier, which may be too easy, the precursor alone first goes on depositing at 300 °C in rev-vdW-DF2. Only bare C atoms and chains become graphite, so any other fragments can jam the face, and delay that by over 100 K. Near or below the simulated amounts of Si*, DFT's layers rebuild the face or react, so their saturation is unsure, and a real face may go on reacting.", "rev-vdW-DF2": 0.0, "r²SCAN+rVV10": 0.0, "optB88-vdW": 0.0, "RPBE": 0.0}, {"member": "Ti(N(CH3)2)2Cl2", "note": "Any metal from the precursor by itself grows at this compound face's rates, though it would soon cover the face, so such growth may be false. The precursor's carbon has no sink in the model's main runs, so any that stays shuts the face, and limits the growth by assumption. A lack of deposition by the precursor alone, or a window's upper end, is therefore no sign that it's stable. In the other limit, if its carbon can also become graphite with no barrier, which may be too easy, the precursor alone first goes on depositing at 500 °C in rev-vdW-DF2. Only bare C atoms and chains become graphite, so any other fragments can jam the face, and delay that by over 100 K. Near or below the simulated amounts of Si*, DFT's layers rebuild the face or react, so their saturation is unsure, and a real face may go on reacting.", "rev-vdW-DF2": 0.0, "r²SCAN+rVV10": 0.0, "optB88-vdW": 0.0, "RPBE": 0.0}, {"member": "Ti(N(CH3)2)3Cp", "note": "As the precursor lands, a ligand already lets go of much of its hold on the metal, so its binding includes that, and its first barriers aren't those of the whole molecule. Whether a search finds such a form is partly chance, and can make similar precursors' binding differ by over 2 eV. The precursor's carbon has no sink in the model's main runs, so any that stays shuts the face, and limits the growth by assumption. A lack of deposition by the precursor alone, or a window's upper end, is therefore no sign that it's stable. In the other limit, if its carbon can also become graphite with no barrier, which may be too easy, the precursor alone first goes on depositing at 400 °C in rev-vdW-DF2. Only bare C atoms and chains become graphite, so any other fragments can jam the face, and delay that by over 100 K. Near or below the simulated amounts of Si*, DFT's layers rebuild the face or react, so their saturation is unsure, and a real face may go on reacting.", "rev-vdW-DF2": 0.0, "r²SCAN+rVV10": 0.0, "optB88-vdW": 0.0, "RPBE": 0.0}, {"member": "Ti(N(CH3)2)4", "note": "The precursor's carbon has no sink in the model's main runs, so any that stays shuts the face, and limits the growth by assumption. A lack of deposition by the precursor alone, or a window's upper end, is therefore no sign that it's stable. In the other limit, if its carbon can also become graphite with no barrier, which may be too easy, the precursor alone first goes on depositing at 375 °C in rev-vdW-DF2. Only bare C atoms and chains become graphite, so any other fragments can jam the face, and delay that by over 100 K. Near or below the simulated amounts of Si*, DFT's layers rebuild the face or react, so their saturation is unsure, and a real face may go on reacting.", "rev-vdW-DF2": 0.0, "r²SCAN+rVV10": 0.0, "optB88-vdW": 0.0, "RPBE": 0.0}, {"member": "TiBr4", "note": "Up to 400 °C the film is etched as TiBr3 in only some functionals (400 °C in RPBE), so that may be their error. Near or below the simulated amounts of Si*, DFT's layers rebuild the face or react, so their saturation is unsure, and a real face may go on reacting.", "rev-vdW-DF2": 0.0, "r²SCAN+rVV10": 0.0, "optB88-vdW": 0.0, "RPBE": 0.0}, {"member": "TiCl4", "note": "With shared crowding, 25 K. Up to 400 °C the film is etched as TiCl3 in only some functionals (400 °C in RPBE), so that may be their error. Near or below the simulated amounts of Si*, DFT's layers rebuild the face or react, so their saturation is unsure, and a real face may go on reacting.", "rev-vdW-DF2": 0.0, "r²SCAN+rVV10": 0.0, "optB88-vdW": 0.0, "RPBE": 0.0}, {"member": "TiCpCl3", "note": "The precursor's carbon has no sink in the model's main runs, so any that stays shuts the face, and limits the growth by assumption. A lack of deposition by the precursor alone, or a window's upper end, is therefore no sign that it's stable. In the other limit, if its carbon can also become graphite with no barrier, which may be too easy, the precursor alone first goes on depositing at 425 °C in rev-vdW-DF2. Only bare C atoms and chains become graphite, so any other fragments can jam the face, and delay that by over 100 K. Near or below the simulated amounts of Si*, DFT's layers rebuild the face or react, so their saturation is unsure, and a real face may go on reacting.", "rev-vdW-DF2": 0.0, "r²SCAN+rVV10": 0.0, "optB88-vdW": 0.0, "RPBE": 0.0}, {"member": "TiF4", "note": "With shared crowding, 25 K. TiF3 leaves as fast as its vapour pressure in the model allows at 275 °C in rev-vdW-DF2; 375 to 475 °C in r²SCAN+rVV10; 325 °C in optB88-vdW. That rate is an upper bound, and the pressure can be several powers of ten off, so any etching, onset or end of growth there is unsure. Near or below the simulated amounts of Si*, DFT's layers rebuild the face or react, so their saturation is unsure, and a real face may go on reacting.", "rev-vdW-DF2": 0.0, "r²SCAN+rVV10": 0.0, "optB88-vdW": 0.0, "RPBE": 0.0}, {"member": "TiI4", "note": "Up to 400 °C the film is etched as TiI3 (which is assumed to be as volatile as TiBr3) in only some functionals (375 to 400 °C in RPBE), so that may be their error. Near or below the simulated amounts of Si*, DFT's layers rebuild the face or react, so their saturation is unsure, and a real face may go on reacting.", "rev-vdW-DF2": 0.0, "r²SCAN+rVV10": 0.0, "optB88-vdW": 0.0, "RPBE": 0.0}], "agreement": {"margin": 25.0, "all methods but RPBE": {"on_each_member's_sign": {"agree": 0, "disagree": 0, "too_close_to_tell": 12}, "on_each_pair's_order": {"agree": 0, "disagree": 0, "too_close_to_tell": 66}}, "all methods": {"on_each_member's_sign": {"agree": 0, "disagree": 0, "too_close_to_tell": 12}, "on_each_pair's_order": {"agree": 0, "disagree": 0, "too_close_to_tell": 66}}, "r²SCAN+rVV10 against rev-vdW-DF2": {"on_each_member's_sign": {"agree": 0, "disagree": 0, "too_close_to_tell": 12}, "on_each_pair's_order": {"agree": 0, "disagree": 0, "too_close_to_tell": 66}, "mean_difference": 0.0, "mean_absolute_difference_as_percent_of_the_mean_size": null, "mean_absolute_difference_in_changes_between_members_as_percent_of_their_mean_size": null}, "optB88-vdW against rev-vdW-DF2": {"on_each_member's_sign": {"agree": 0, "disagree": 0, "too_close_to_tell": 12}, "on_each_pair's_order": {"agree": 0, "disagree": 0, "too_close_to_tell": 66}, "mean_difference": 0.0, "mean_absolute_difference_as_percent_of_the_mean_size": null, "mean_absolute_difference_in_changes_between_members_as_percent_of_their_mean_size": null}, "RPBE against rev-vdW-DF2": {"on_each_member's_sign": {"agree": 0, "disagree": 0, "too_close_to_tell": 12}, "on_each_pair's_order": {"agree": 0, "disagree": 0, "too_close_to_tell": 66}, "mean_difference": 0.0, "mean_absolute_difference_as_percent_of_the_mean_size": null, "mean_absolute_difference_in_changes_between_members_as_percent_of_their_mean_size": null}}}]}